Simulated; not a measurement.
{"series": "Mn in place of Au at the dislocations of Au", "what_changes": "the dislocation", "about": "These values are gathered from the members' own records, and the series may have further members that aren't given here. A pair of members is compared in the methods that have both. The methods disagree on it if two put it in opposite orders, each by more than any stated margin, and it's otherwise too close to tell if one is within that margin. Signs are counted likewise. A percentage is null where the mean size is within the margin. Agreement between methods doesn't show that they're right.", "quantities": [{"quantity": "the binding energy at the best place found, in eV (positive for attraction)", "methods_and_checks": ["Plane-wave PAW DFT, on periodic arrays of dislocations 1 to 4 nm apart. PBEsol relaxed the structures, or RPBE those of Fe, Co and Ni, and the other methods are single points. This kind of calculation narrowly missed its check against measurements. r²SCAN gave 9 of 13 bindings within a factor of 1.5 (median error 18%), while H in Al, N in Fe, O in Ta and Ag in Al were 36 to 70% too weak. Differences between like cases had 13 of 16 signs right, but a median error of 53%, where 50% was allowed. That covers only the hosts Al, Fe, Ni, Cu, Ag, Ta and W."], "members": [{"member": "1/2⟨110⟩ 60° dislocation", "note": "Its record lists doubts.", "PBEsol": 0.02, "r²SCAN": 0.0, "RPBE": 0.0}, {"member": "1/2⟨110⟩ edge dislocation", "note": "Its record lists doubts.", "PBEsol": 0.02, "r²SCAN": 0.02, "RPBE": 0.03}], "agreement": {"margin": 0.03, "all methods": {"on_each_member's_sign": {"agree": 0, "disagree": 0, "too_close_to_tell": 2}, "on_each_pair's_order": {"agree": 0, "disagree": 0, "too_close_to_tell": 1}}, "r²SCAN against PBEsol": {"on_each_member's_sign": {"agree": 0, "disagree": 0, "too_close_to_tell": 2}, "on_each_pair's_order": {"agree": 0, "disagree": 0, "too_close_to_tell": 1}, "mean_difference": -0.01, "mean_absolute_difference_as_percent_of_the_mean_size": null, "mean_absolute_difference_in_changes_between_members_as_percent_of_their_mean_size": null}, "RPBE against PBEsol": {"on_each_member's_sign": {"agree": 0, "disagree": 0, "too_close_to_tell": 2}, "on_each_pair's_order": {"agree": 0, "disagree": 0, "too_close_to_tell": 1}, "mean_difference": -0.005, "mean_absolute_difference_as_percent_of_the_mean_size": null, "mean_absolute_difference_in_changes_between_members_as_percent_of_their_mean_size": null}}}]}